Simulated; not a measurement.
{"title": "Diffusion of Os through NbO-type WN, as an interstitial", "series": ["Guests in NbO-type WN, between the sites", "Os in conducting nitrides, between the sites"], "method": "Plane-wave PAW DFT in our DFT code, in a neutral periodic cell of the ideal crystal, of fixed size, at 0 K, with no zero-point energy or spin–orbit coupling. The learned potentials PET-MAD-S 1.6 and PET-OMat-S 1.0 proposed starting structures, and give none of the values. r²SCAN relaxed them with quicker settings: a 2×2×2 k-mesh, a smearing of 0.2 eV, coarser grids, larger cores for a host's late metals, and plane waves that fade out around 390 eV. r²SCAN's energies are single points at those structures, on a 6×6×6 mesh (interpolated from a coarser one) with that cutoff at 570 eV and a search for lower electronic and magnetic states, and are extrapolated from a smearing of 0.1 eV to none. PBEsol, RPBE and optB86b-vdW gave single points on the coarse mesh, with spin only where r²SCAN has moments and with those structures stretched to each one's own lattice, and take r²SCAN's correction for the mesh.", "search": "As the barrier was high, each potential led a search of its own. In the one that is kept, the potential found 42 forms and tried 160 paths between them. Over both, r²SCAN made 53 relaxations, screened the saddles that could matter by single points, and made 34 climbing-image elastic bands, from bent starts. No saddle's vibrations were calculated. The search lets the guest push out a host atom that stays near, but adds no other defect to the ideal crystal. This is diffusion through the perfect lattice, while in a real film grain boundaries are often much faster.", "definitions": "The migration barrier is the highest saddle of the lowest path found on which the guest can travel without end, over the defect's lowest form. The highest saddle over the guest's own element is the solution energy plus the barrier. The guest comes from hexagonal close-packed Os. A relaxation volume is by how much the defect would swell a free crystal, and directions are on the conventional cell's three axes.", "known_errors": "Interstitials' barriers in compounds haven't been checked against measurements. In tests, a final mesh 1.6 times as dense moved 9 barriers by 0.01 eV on average (0.4% of their size, and 0.03 eV at most), and 21 vacancies' formation energies by 0.03 eV on average (1.4% of their size, and 0.13 eV at most). Cells of twice the size moved 14 barriers by 0.09 eV on average (3.0% of their size, and 0.39 eV at most), and 12 vacancies' formation energies by 0.07 eV on average (2.3% of their size, and 0.29 eV at most). VASP in our DFT code's place moved 7 barriers by 0.01 eV on average (0.3% of their size, and 0.02 eV at most), and 4 vacancies' formation energies by 0.01 eV on average (0.3% of their size, and 0.02 eV at most). The search can miss a lower path or form. Of 53 routes that a test searched again, twice as hard and with other potentials, 4 ended with a saddle or a resting form over 0.1 eV lower, and 2 with one that much higher, by up to 23% of the barrier. ", "doubts": ["Some of these results are doubtful; see the notes after them."], "host": {"name": "NbO-type WN", "structure": "NbO type, which is rock salt with ordered vacancies on a quarter of both sites", "space_group": "Pm-3m (221)", "r²SCAN lattice constants, Å": [4.101, 4.101, 4.101], "r²SCAN bulk modulus, GPa": 371, "supercell": "96 sites, at least 11.6 Å from their images", "formation energy, eV per atom": {"r²SCAN": -0.48, "PBEsol": -0.55, "RPBE": -0.24, "optB86b-vdW": -0.54}, "r²SCAN mean Bader charges, e": {"W": 1.51, "N": -1.51}, "r²SCAN chemical potentials, in eV from the pure elements'": {"W-rich": {"W": 0.0, "N": -0.96}, "N-rich": {"W": -0.96, "N": 0.0}}}, "values": {"highest saddle over the guest's own element, eV": {"r²SCAN": 7.45, "PBEsol": 7.4, "RPBE": 7.41, "optB86b-vdW": 7.24}, "directions": "That barrier is for travel in all three dimensions.", "with the guest never resting on a host atom's site": {"lowest such form over the lowest of all, eV": {"PBEsol": 0.49, "RPBE": 0.32, "optB86b-vdW": 0.43}, "migration barrier from that form, eV": {"r²SCAN": 7.47, "PBEsol": 7.78, "RPBE": 7.14, "optB86b-vdW": 7.37}}}, "the lowest form, in r²SCAN": {"form": "The guest is on a site of W, 0.01 Å from its centre. An atom of W (2.7 Å from the guest) lies off the sites, 2.08 Å from an atom of N.", "guest's nearest atoms' distances, Å": {"N": [2.04, 2.04, 2.11, 2.11]}, "guest's Bader charge, e": 0.58, "guest's Bader volume, Å³": 14.1, "guest's moment, μB": 0.0, "relaxation volume, Å³": 7.4, "atoms around the guest (x y z from it, Å)": "N -2.04 0.00 0.00; N 0.00 2.04 0.00; N -0.17 -2.10 0.02; N 2.10 0.17 0.02; W 1.89 -1.89 -0.11; W 0.00 2.06 2.04; W -2.06 0.00 2.04; W 0.01 2.06 -2.05; W -2.06 -0.01 -2.05; W -0.02 -2.07 -2.06; W 2.07 0.02 -2.06; W 2.07 0.04 2.07; W -0.05 -2.07 2.08"}, "the highest saddle, in r²SCAN": {"on a hop in which": "an atom of W moves 1.59 Å", "guest's nearest atoms' distances, Å": {"N": [2.09, 2.09, 2.1, 2.12, 2.21], "W": [2.67]}, "guest's Bader charge, e": 0.57, "guest's Bader volume, Å³": 12.6, "guest's moment, μB": 0.0, "relaxation volume, Å³": 13.2, "atoms around the guest (x y z from it, Å)": "N 0.00 -0.25 -2.07; N 2.07 -0.27 -0.07; N -2.08 -0.28 -0.08; N -0.01 -0.28 2.10; N -0.01 -2.21 -0.03; W -0.03 2.46 1.02; W 0.00 1.83 -2.03; W 2.11 1.78 -0.26; W -2.17 1.76 -0.14; W -1.98 -0.19 2.02; W 1.96 -0.36 2.03; W 2.14 -0.23 -2.17; W -2.14 -0.23 -2.18; W 2.10 -2.36 -0.04; W -2.10 -2.37 -0.05; W -0.01 -2.33 -2.15; W 0.01 -2.39 2.08; N 1.93 1.84 1.95"}, "path": {"about": "Energies here are r²SCAN's with the quicker settings, over form A, which is the lowest with the final ones. These hops can be repeated without end, and each round advances the guest by 5.02 Å along [2 1 -1] on average.", "forms": {"A": {"energy, eV": 0.0, "form": "The guest is on a site of W, 0.01 Å from its centre. An atom of W (2.7 Å from the guest) lies off the sites, 2.08 Å from an atom of N."}, "B": {"energy, eV": 0.19, "form": "The guest is on a site of W, 0.09 Å from its centre. An atom of W (3.2 Å from the guest) lies off the sites, 2.12 Å from an atom of N."}, "C": {"energy, eV": 1.13, "form": "The guest is on a site of W, 0.21 Å from its centre. Empty or shared site: N (2.0 Å from the guest). An atom of N (2.2 Å from the guest) lies off the sites, 2.17 Å from an atom of W. An atom of W (2.7 Å from the guest) lies off the sites, 2.1 Å from an atom of N."}, "D": {"energy, eV": 3.43, "form": "The guest lies off the sites, 1.09 Å from the nearest. Empty or shared sites: N (1.1 Å from the guest), W (1.7 Å from the guest). An atom of W (2.7 Å from the guest) lies off the sites, 2.1 Å from an atom of N. An atom of N (2.8 Å from the guest) lies off the sites, 2.1 Å from an atom of W."}, "E": {"energy, eV": 2.35, "form": "The guest lies off the sites, 1.73 Å from the nearest. Empty or shared sites: N (1.7 Å from the guest), W (2.6 Å from the guest). An atom of N (3.4 Å from the guest) lies off the sites, 2.08 Å from an atom of W. An atom of W (3.4 Å from the guest) lies off the sites, 2.07 Å from an atom of N."}, "F": {"energy, eV": 4.73, "form": "The guest lies off the sites, 1.78 Å from the nearest. Empty or shared sites: N (1.8 Å from the guest), W (2.7 Å from the guest). An atom of W (2.7 Å from the guest) lies off the sites, 1.98 Å from an atom of N. An atom of N (3.3 Å from the guest) lies off the sites, 2.19 Å from an atom of W."}, "G": {"energy, eV": 1.1, "form": "The guest lies off the sites, 1.73 Å from the nearest. Empty or shared site: N (1.7 Å from the guest). An atom of N (3.4 Å from the guest) lies off the sites, 2.2 Å from an atom of W."}, "H": {"energy, eV": 0.03, "form": "The guest lies off the sites, 1.89 Å from the nearest."}}, "hops": [{"from": "A", "to": "B", "in which": "an atom of W moves 0.47 Å", "top, eV": 0.22}, {"from": "B", "to": "C", "in which": "an atom of N moves 2.9 Å", "top, eV": 3.33}, {"from": "C", "to": "D", "in which": "the guest moves 1.63 Å", "top, eV": 3.8}, {"from": "D", "to": "E", "in which": "the guest moves 0.98 Å", "top, eV": 3.69}, {"from": "E", "to": "F", "in which": "an atom of W moves 1.07 Å", "top, eV": 4.73}, {"from": "F", "to": "G", "in which": "an atom of W moves 1.59 Å", "top, eV": 4.89}, {"from": "G", "to": "H", "in which": "an atom of N moves 2.89 Å", "top, eV": 4.04}, {"from": "H", "to": "G", "in which": "an atom of N moves 2.89 Å", "top, eV": 4.04}, {"from": "G", "to": "F", "in which": "an atom of W moves 1.59 Å", "top, eV": 4.89}, {"from": "F", "to": "E", "in which": "an atom of W moves 1.07 Å", "top, eV": 4.73}, {"from": "E", "to": "D", "in which": "the guest moves 0.98 Å", "top, eV": 3.69}, {"from": "D", "to": "C", "in which": "the guest moves 1.63 Å", "top, eV": 3.8}, {"from": "C", "to": "B", "in which": "an atom of N moves 2.9 Å", "top, eV": 3.33}, {"from": "B", "to": "A", "in which": "an atom of W moves 0.47 Å", "top, eV": 0.22}]}, "notes_on_the_results": {"doubts": ["With the quicker settings r²SCAN also found a structure 0.13 eV under the lowest interstitial, in which the defect has come apart or disordered the host. It isn't counted."]}, "run_times": ["r²SCAN relaxation of the perfect supercell, in our DFT code (96 atoms): 46 s on 16 vCPUs (AMD EPYC).", "r²SCAN single points at the full cutoff, on the fine mesh with a search for lower electronic states, and on the coarse mesh, in our DFT code (96 atoms): 2,065 s on 16 vCPUs (Intel Xeon).", "single points in PBEsol, RPBE, optB86b-vdW, in our DFT code (96 atoms): 148 s on 8 vCPUs (AMD EPYC).", "relaxations of a reference crystal or molecule in each functional, in our DFT code, 8 runs (1 to 6 atoms): 7 to 32 s each on 8 vCPUs (AMD EPYC).", "a search for forms and paths with the learned potential PET-OMat-S 1.0, which only proposes structures, 2 runs (97 atoms): 1,694 to 1,955 s each on 8 vCPUs (Intel Xeon).", "a stretch of the search for the lowest path, which is many r²SCAN relaxations and elastic bands, in our DFT code, 2 runs (97 atoms): 306 to 797 s each on one H100.", "a search for forms and paths with the learned potential PET-MAD-S 1.6, which only proposes structures (97 atoms): 4,567 s on 8 vCPUs (Intel Xeon).", "r²SCAN single points at the full cutoff, on the fine mesh with a search for lower electronic states, and on the coarse mesh, in our DFT code, 5 runs (97 atoms): 24 to 44 s each on one H100.", "single points in PBEsol, RPBE, optB86b-vdW, in our DFT code (97 atoms): 88 s on one H100."]}